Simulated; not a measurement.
{"title": "Cl dissolved in ZrB₂, between its sites and at its vacancies", "series": ["Cl in conducting borides, oxides and phosphides, at vacancies", "Cl in conducting borides, oxides and phosphides, between the sites", "Light impurities in ZrB₂, at B vacancies", "Light impurities in ZrB₂, at Zr vacancies", "Light impurities in ZrB₂, between the sites"], "method": "Plane-wave PAW DFT in VASP 6.6.1, in a neutral periodic cell of the ideal crystal, of fixed size, with no spin–orbit coupling. The supercells have no spin, though PBEsol tested the guest's main structures for a moment. The learned potentials PET-OMat-S 1.0 and PET-MAD-S 1.6 proposed structures and shaped the optimiser's steps, and give none of the values. r²SCAN relaxed them with quicker settings: a coarse 2×2×2 k-mesh, a smearing of 0.2 eV, a cutoff of 400 eV, and softer PAW datasets, some with fewer semicore shells. Those also gave the guest's force constants, by central differences with the host held still. Its final energies are single points at 500 eV, with the recommended or harder datasets, on a 5×5×4 mesh in the coarse mesh's density (Harris's energy), extrapolated from a smearing of 0.1 eV to none. For those each structure was given any symmetry that it had within 0.1 Å, and stretched to those datasets' lattice, which was relaxed at 800 eV. r²SCAN+rVV10, PBEsol and RPBE gave single points at those structures on the coarse mesh, stretched to each one's own lattice (for r²SCAN+rVV10 only to first order, by the pressure), and take r²SCAN's correction for the mesh and its force constants. Each relaxed its own gases and elements.", "search": "Each potential relaxed the guest from starts all over the crystal and within 2.8 Å of each vacancy, and shook the lowest forms. Forms with a neighbour of another element in the vacancy, and the guest at that neighbour's site, were also sought. r²SCAN screened the unlike low ones by single points, and relaxed the likeliest. A lower form can be missed, and the guest meets no other defect or guest. Twenty random cases were searched again, harder and from another seed but with the same potentials. They gave no lower interstitial, and one trap that was 0.04 eV lower. ", "definitions": "A solution energy is that of putting one guest atom in the crystal, in the lowest form found, and is positive where that costs energy. It's static unless it has the zero-point energies, of the guest and the gas alone. At a vacancy the guest may take the empty site or lie beside it, and the removed atom joins its own pure element (α-rhombohedral B; hexagonal close-packed Zr), so those energies are lower in a crystal that is poor in that element, and the sites are not for one equilibrium. A binding energy is that gained when an interstitial guest meets a vacancy that is already there. A solubility is the guests per host atom in equilibrium with 1 bar of each named gas, for an ideal gas and guests that don't meet. Above about −2 it only says how far the guest's activity must fall for the solution to be dilute, and any compound that the guest forms with the host would cap it. Values at a temperature count the guest's own harmonic vibrations and its equivalent places, but not the host's vibrations, expansion, melting or changes of phase, which can be worth a decade or two. A relaxation volume is the defect's swelling of the crystal at a fixed shape: the rise in the cell's pressure times its volume, over the bulk modulus for an even scaling of the perfect crystal. A free crystal's can differ much where the crystal is anisotropic or its atoms shift under pressure, and a small one even in sign. The strain energy is roughly what the even swelling would release, and hasn't been taken off.", "known_errors": "We found no sound measurement for this sort of guest and host, so these values are unchecked. In tests, a still finer mesh moved solution and binding energies by up to 0.07 eV (6%) in eight cases, harder datasets at 600 eV by up to 0.04 eV (1%) in six, and a self-consistent density moved five solution energies by up to 0.03 eV (1%). Seventeen metals' vacancies were within 3% of a second program's. The fine mesh's own correction can be 0.6 eV (20 to 60%), so the other methods, which borrow it, aren't wholly independent. The cell's size wasn't tested. Relaxation volumes come from the coarse mesh, and were up to 12% off for five interstitials, and probably about 20% for copper's vacancy, though one doubtful test gave 50%.", "host": {"name": "ZrB₂", "structure": "AlB₂ type", "space_group": "P6/mmm (191)", "r²SCAN lattice constants, Å": [3.168, 3.168, 3.551], "r²SCAN bulk modulus, under a uniform stretch with no relaxation, GPa": 243, "supercell": "192 sites, about 13 Å or more from their images", "formation energy, eV per atom": {"r²SCAN": -1.07, "r²SCAN+rVV10": -1.09, "PBEsol": -1.08, "RPBE": -0.99}, "r²SCAN mean Bader charges, e": {"Zr": 1.62, "B": -0.81}}, "forms": {"as an interstitial": {"solution energy, eV": {"from Cl₂ gas": {"static": {"r²SCAN": 11.02, "r²SCAN+rVV10": 10.89, "PBEsol": 10.75, "RPBE": 11.09}, "with zero-point energies": {"r²SCAN": 11.1, "r²SCAN+rVV10": 10.97, "PBEsol": 10.82, "RPBE": 11.17}}, "from HCl, leaving H₂": {"static": {"r²SCAN": 12.0, "r²SCAN+rVV10": 11.86, "PBEsol": 11.68, "RPBE": 12.0}, "with zero-point energies": {"r²SCAN": 12.04, "r²SCAN+rVV10": 11.91, "PBEsol": 11.73, "RPBE": 12.05}}}, "agreement": "r²SCAN, r²SCAN+rVV10, PBEsol and RPBE put the static solution energy from Cl₂ gas from 10.75 to 11.09 eV, a spread of 3% of r²SCAN's value.", "log₁₀ of the solubility in this form": {"under Cl₂": {"100 °C": {"r²SCAN": -154.6, "r²SCAN+rVV10": -152.9, "PBEsol": -150.9, "RPBE": -155.5}, "400 °C": {"r²SCAN": -88.0, "r²SCAN+rVV10": -87.0, "PBEsol": -85.9, "RPBE": -88.5}, "800 °C": {"r²SCAN": -57.0, "r²SCAN+rVV10": -56.4, "PBEsol": -55.7, "RPBE": -57.4}}, "under HCl and H₂": {"100 °C": {"r²SCAN": -167.9, "r²SCAN+rVV10": -166.1, "PBEsol": -163.7, "RPBE": -168.0}, "400 °C": {"r²SCAN": -95.5, "r²SCAN+rVV10": -94.5, "PBEsol": -93.2, "RPBE": -95.6}, "800 °C": {"r²SCAN": -61.9, "r²SCAN+rVV10": -61.3, "PBEsol": -60.4, "RPBE": -61.9}}}, "r²SCAN's lowest form": {"form": "The guest lies 1.07 Å from the nearest site, which is one of B.", "guest's nearest atoms' distances, Å": {"B": [1.67, 1.67]}, "guest's Bader charge, e": -1.46, "guest's Bader volume, Å³": 13.6, "quanta of the guest's vibrations, meV": [54, 64, 74], "relaxation volume, Å³": 24.0, "strain energy of the fixed cell, eV": 0.22, "atoms around the guest (x y z from it, Å)": "B 0.00 1.46 -0.80; B 0.00 -1.46 -0.80; Zr -1.76 0.00 1.45; Zr 1.76 0.00 1.45; B -1.62 -1.99 -0.60; B 1.62 1.99 -0.60; B 1.62 -1.99 -0.60; B -1.62 1.99 -0.60; Zr -1.59 0.00 -2.39; Zr 1.59 0.00 -2.39; Zr 0.00 -2.79 1.25; Zr 0.00 2.79 1.25; B 0.00 0.92 3.03; B 0.00 -0.92 3.03; B -3.13 0.92 -0.56; B -3.13 -0.92 -0.56; B 3.13 0.92 -0.56; B 3.13 -0.92 -0.56"}}, "at the B vacancy": {"lone vacancy's formation energy, eV": {"r²SCAN": 3.21, "r²SCAN+rVV10": 3.28, "PBEsol": 3.37, "RPBE": 3.08}, "solution energy, with the making of the vacancy, eV": {"from Cl₂ gas": {"static": {"r²SCAN": 7.86, "r²SCAN+rVV10": 7.69, "PBEsol": 7.33, "RPBE": 7.99}, "with zero-point energies": {"r²SCAN": 7.88, "r²SCAN+rVV10": 7.71, "PBEsol": 7.35, "RPBE": 8.02}}, "from HCl, leaving H₂": {"static": {"r²SCAN": 8.84, "r²SCAN+rVV10": 8.65, "PBEsol": 8.27, "RPBE": 8.9}, "with zero-point energies": {"r²SCAN": 8.83, "r²SCAN+rVV10": 8.65, "PBEsol": 8.26, "RPBE": 8.9}}}, "binding energy, eV": {"static": {"r²SCAN": 6.37, "r²SCAN+rVV10": 6.48, "PBEsol": 6.78, "RPBE": 6.17}, "with zero-point energies": {"r²SCAN": 6.42, "r²SCAN+rVV10": 6.54, "PBEsol": 6.84, "RPBE": 6.23}}, "agreement": "r²SCAN, r²SCAN+rVV10, PBEsol and RPBE put the static binding energy from 6.17 to 6.78 eV, a spread of 10% of r²SCAN's value.", "log₁₀ of the vacancies per host atom that would trap half of the guests": {"100 °C": {"r²SCAN": -87.1, "r²SCAN+rVV10": -88.6, "PBEsol": -92.6, "RPBE": -84.4}, "400 °C": {"r²SCAN": -48.6, "r²SCAN+rVV10": -49.5, "PBEsol": -51.7, "RPBE": -47.1}, "800 °C": {"r²SCAN": -30.8, "r²SCAN+rVV10": -31.4, "PBEsol": -32.8, "RPBE": -29.9}}, "in r²SCAN": {"form": "The guest is on a site of B, 0.0 Å from its centre.", "guest's nearest atoms' distances, Å": {"B": [2.18, 2.18, 2.18], "Zr": [2.59, 2.59, 2.59, 2.59, 2.59, 2.59]}, "guest's Bader charge, e": -1.03, "guest's Bader volume, Å³": 14.4, "quanta of the guest's vibrations, meV": [22, 22, 35], "relaxation volume, Å³": 10.3, "strain energy of the fixed cell, eV": 0.04, "atoms around the guest (x y z from it, Å)": "B -1.89 1.09 0.00; B 0.00 -2.18 0.00; B 1.89 1.09 0.00; Zr 0.00 1.87 1.80; Zr 1.62 -0.93 1.80; Zr -1.62 -0.93 1.80; Zr 0.00 1.87 -1.80; Zr 1.62 -0.93 -1.80; Zr -1.62 -0.93 -1.80; B 1.61 -2.79 0.00; B -1.61 2.78 0.00; B -3.22 0.00 0.00; B -1.61 -2.79 0.00; B 3.22 0.00 0.00; B 1.61 2.78 0.00"}}, "at the Zr vacancy": {"lone vacancy's formation energy, eV": {"r²SCAN": 5.21, "r²SCAN+rVV10": 5.39, "PBEsol": 5.7, "RPBE": 5.0}, "solution energy, with the making of the vacancy, eV": {"from Cl₂ gas": {"static": {"r²SCAN": 9.05, "r²SCAN+rVV10": 8.95, "PBEsol": 8.89, "RPBE": 9.03}, "with zero-point energies": {"r²SCAN": 9.08, "r²SCAN+rVV10": 8.98, "PBEsol": 8.92, "RPBE": 9.07}}, "from HCl, leaving H₂": {"static": {"r²SCAN": 10.02, "r²SCAN+rVV10": 9.92, "PBEsol": 9.83, "RPBE": 9.94}, "with zero-point energies": {"r²SCAN": 10.03, "r²SCAN+rVV10": 9.92, "PBEsol": 9.83, "RPBE": 9.95}}}, "binding energy, eV": {"static": {"r²SCAN": 7.18, "r²SCAN+rVV10": 7.33, "PBEsol": 7.56, "RPBE": 7.05}, "with zero-point energies": {"r²SCAN": 7.23, "r²SCAN+rVV10": 7.38, "PBEsol": 7.6, "RPBE": 7.1}}, "agreement": "r²SCAN, r²SCAN+rVV10, PBEsol and RPBE put the static binding energy from 7.05 to 7.56 eV, a spread of 7% of r²SCAN's value.", "log₁₀ of the vacancies per host atom that would trap half of the guests": {"100 °C": {"r²SCAN": -98.7, "r²SCAN+rVV10": -100.8, "PBEsol": -103.8, "RPBE": -97.0}, "400 °C": {"r²SCAN": -55.4, "r²SCAN+rVV10": -56.5, "PBEsol": -58.2, "RPBE": -54.4}, "800 °C": {"r²SCAN": -35.3, "r²SCAN+rVV10": -36.0, "PBEsol": -37.1, "RPBE": -34.7}}, "in r²SCAN": {"form": "The guest lies 0.85 Å from the nearest site, which is one of Zr. Site with no atom of its own within 0.7 Å: Zr (0.9 Å from the guest).", "guest's nearest atoms' distances, Å": {"B": [1.96, 2.42, 2.43, 2.43], "Zr": [2.48, 2.48]}, "guest's Bader charge, e": -0.67, "guest's Bader volume, Å³": 14.8, "quanta of the guest's vibrations, meV": [33, 34, 39], "relaxation volume, Å³": 5.3, "strain energy of the fixed cell, eV": 0.01, "atoms around the guest (x y z from it, Å)": "B 0.00 -0.94 1.72; B 0.00 -1.04 -2.19; B -1.68 -0.04 1.76; B 1.68 -0.04 1.76; Zr 1.59 -1.89 -0.21; Zr -1.59 -1.89 -0.21; B -1.61 -0.09 -2.08; B 1.61 -0.09 -2.08; B -1.59 1.74 1.63; B 1.59 1.74 1.63; B -1.57 1.72 -1.97; B 1.57 1.72 -1.97; B 0.00 2.63 1.61; B 0.00 -2.80 1.59; Zr -3.16 0.84 -0.18; Zr 3.16 0.84 -0.18; B 0.00 2.62 -1.96; B 0.00 -2.82 -2.00"}}}, "run_times": ["a perfect crystal, relaxed in r²SCAN in VASP, 4 runs (2 to 12 atoms): 45 to 417 s each on 32 vCPUs (AMD EPYC, Intel Xeon).", "a perfect crystal, relaxed in PBEsol in VASP, 3 runs (2 to 12 atoms): 96 to 209 s each on 32 vCPUs (AMD EPYC, Intel Xeon).", "a perfect crystal, relaxed in RPBE in VASP, 3 runs (2 to 12 atoms): 82 to 324 s each on 32 vCPUs (AMD EPYC).", "a perfect crystal, relaxed in r²SCAN+rVV10 in VASP, 3 runs (2 to 12 atoms): 112 to 400 s each on 32 vCPUs (AMD EPYC, Intel Xeon).", "a reference gas, relaxed in r²SCAN in VASP, with its vibrations, 3 runs (2 atoms): 197 to 272 s each on 16 vCPUs (AMD EPYC).", "a reference gas, relaxed in PBEsol in VASP, with its vibrations, 3 runs (2 atoms): 118 to 195 s each on 16 vCPUs (AMD EPYC).", "a reference gas, relaxed in RPBE in VASP, with its vibrations, 3 runs (2 atoms): 90 to 118 s each on 16 vCPUs (AMD EPYC).", "a reference gas, relaxed in r²SCAN+rVV10 in VASP, with its vibrations, 3 runs (2 atoms): 550 to 918 s each on 16 vCPUs (AMD EPYC).", "single points in r²SCAN and r²SCAN+rVV10 in VASP, with Bader charges by critic2, and r²SCAN's levels on the fine mesh, 8 runs (191 to 193 atoms): 3,002 to 8,764 s each on 32 vCPUs (AMD EPYC, Intel Xeon).", "a PBEsol single point in VASP, on the coarse mesh, 8 runs (191 to 193 atoms): 849 to 1,577 s each on 16 vCPUs (AMD EPYC, Intel Xeon).", "a RPBE single point in VASP, on the coarse mesh, 8 runs (191 to 193 atoms): 996 to 1,907 s each on 16 vCPUs (AMD EPYC, Intel Xeon).", "a search for forms and paths with the learned potential PET-OMat-S 1.0, which only proposes structures (193 atoms): 2,491 s on 8 vCPUs (AMD EPYC).", "a search for forms and paths with the learned potential PET-MAD-S 1.6, which only proposes structures (193 atoms): 2,322 s on 8 vCPUs (AMD EPYC).", "the choice of the next runs, with any further paths from the learned potential PET-OMat-S 1.0, 3 runs: 2 to 3 s each on 4 vCPUs (AMD EPYC).", "a r²SCAN single point in VASP, to screen a proposed structure, 10 runs (193 atoms): 724 to 1,729 s each on 16 vCPUs (AMD EPYC, Intel Xeon).", "a r²SCAN relaxation in VASP, with the guest's force constants, 3 runs (192 to 193 atoms): 2,603 to 4,252 s each on 32 vCPUs (AMD EPYC, Intel Xeon).", "a r²SCAN search for a saddle in VASP, with the guest's force constants and a descent to its ends, 2 runs (193 atoms): 4,953 to 6,727 s each on 32 vCPUs (AMD EPYC, Intel Xeon).", "PBEsol single points in VASP, with and without spin, 4 runs (192 to 193 atoms): 2,778 to 3,224 s each on 16 vCPUs (AMD EPYC, Intel Xeon).", "a search for single sites' forms with the learned potential PET-MAD-S 1.6, which only proposes structures, 2 runs (191 atoms): 997 to 1,148 s each on 4 vCPUs (AMD EPYC).", "a search for single sites' forms with the learned potential PET-OMat-S 1.0, which only proposes structures, 2 runs (191 atoms): 762 to 836 s each on 4 vCPUs (AMD EPYC).", "a r²SCAN relaxation in VASP, 2 runs (191 atoms): 1,220 to 1,252 s each on 32 vCPUs (Intel Xeon).", "a search for the guest's forms at a vacancy with the learned potential PET-OMat-S 1.0, which only proposes structures, 4 runs (192 atoms): 407 to 451 s each on 8 vCPUs (AMD EPYC).", "a search for the guest's forms at a vacancy with the learned potential PET-MAD-S 1.6, which only proposes structures, 2 runs (192 atoms): 552 to 724 s each on 8 vCPUs (AMD EPYC)."]}